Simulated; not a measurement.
{"reaction": "Ga(CH3O)(CH3)2 + CH3OH → Ga(CH3O)2(CH3) + CH4", "what": "Protolysis in the gas: the CH3O of CH3OH takes the place of CH3 on Ga, and that leaves with its H.", "about": "One reaction of two uncharged molecules in the gas. The first is a precursor for atomic layer or chemical vapour deposition, a fragment of one or the product of its earlier exchanges, and the other a co-reactant, etchant, by-product or radical that it may meet. Such reactions run where doses overlap, and are only analogues of those on a surface. The reaction was listed by rule, so the same pair may react faster in another way, and its molecules may never have been made. Each is taken as a monomer, though some, such as BH3 and many of Al's, dimerise. Formulas show which atoms are joined, and no multiple bonds.", "method": {"program": "PySCF 2.15.1, in Gaussian basis sets with density fitting. Elements beyond Kr have scalar-relativistic core potentials, and lighter ones no relativity.", "search": "The learned potential OrbMol-v2 searched each molecule's shapes, conformers and spins. It sought the path from random guesses with the bonds half made, and by drawing the free molecules together, and followed each saddle down on both sides. Isomers of one complex are taken to interconvert freely.", "structures": "The lowest few forms of each molecule and the lowest path's saddles were relaxed in ωB97X-D3(BJ), in def2-TZVP with def2-SVP on C and H. So were that path's intermediates, and the reactants' complex and the deepest one where the potential binds them by over 34 kJ/mol, in one whole spin. That functional also gave the harmonic vibrations (by finite differences), the dipoles, the Mayer bond orders and the Hirshfeld charges, whose free atoms are spherical, spin-restricted Hartree–Fock ones.", "energies": "Single points on those structures in def2-TZVPD, with no counterpoise correction. ωB97M-V is the main method, and each molecule has the spin that is lowest in it. Open shells are unrestricted, and so is a singlet saddle, pair's complex or molecule with a partly filled d shell, where ωB97X-D3(BJ) finds that lower. Those states were tested for stability only in that functional, from which the others start. The d⁰ molecules of Cr, Ru and Os were tested too, unless a doubt says otherwise, but are taken as open shells only where all four functionals prefer that by 8 kJ/mol or more, since exact exchange favours it. Other singlet molecules are restricted and untested. r²SCAN has no exact exchange, and usually puts barriers too low. Spin–orbit coupling is left out, but for the levels of free O, OH and halogen atoms, which are from separate first-order PBE0 runs in our DFT code.", "CCSD(T)": "On restricted Hartree–Fock orbitals with a frozen core, in def2-TZVPP, plus MP2's change on going to def2-QZVPP. It isn't extrapolated to a complete basis. Transition metals' outer s and p shells, and the d shells of Ga to Br and In to I, are correlated in these valence bases with no counterpoise correction, which overbinds their saddles and complexes (by up to 26 kJ/mol, or 39%, in a few tests in MP2).", "thermal_terms": "Ideal gases at 1 bar, of rigid rotors with unscaled harmonic vibrations, each in one conformer. The entropy of modes under about 100 cm⁻¹ is damped by Grimme's formula. All the methods share these terms.", "rates": "Transition-state theory from the free reactants over each saddle, with Eckart's tunnelling. That is in series with their meeting, as hard spheres 5 Å across, and with the products' parting, by detailed balance with such a meeting (or for a single product, with its falling apart at kT/h). They're forward rates, in the limit of high pressure, with any complex in a steady state. An error of 10 kJ/mol changes one eightfold at 300 °C. The shared entropies' error can be tenfold too, and isn't in the spread."}, "known_errors": ["Against measurements on small molecules, ωB97M-V missed three of our five marks. Its reaction enthalpies are off by 7 kJ/mol on average (8%) in 27 cases with no transition metal, which passed, and by 20 (24%) in 14 with one, which missed. Its 16 rates of abstraction are off threefold on average, which passed. Its 12 other rates are off twentyfold, and their changes between like cases by 106%, which missed. The worst are its only two of transition metals: Ti(NMe2)4 with NH3 is ten million times too slow, for no known reason, and Fe(CO)4 with H2, which changes spin, 20,000 times too fast. Its 20 activation energies are off by 7 kJ/mol (42%), which missed. In that order CCSD(T), which lacks that Ti case, is off by 6%, 16%, elevenfold, eightfold and 21%. Four more cases have no calculated rate. Nearly all the rates are of silanes and germanes, and none is of Mo, W, Ru, Rh or Ir, nor of an exchange between centres, a silylation, an addition to an oxo or a transfer of O.", "In 47 random cases with a rate, most of them small, a separate search from other random starts gave one over ten times higher in 1 (2%), by 300,000 times, and over ten times lower in 2.", "DFT refines only the potential's lowest saddle for a stage, unless that fails. "], "molecules": {"Ga(CH3O)(CH3)2": {"spin": "singlet", "reacting_bonds": ["Ga–C 1.95 Å, order 1.07"], "charges_e": ["Ga +0.56"], "dipole_D": 1.68, "symmetry_number": 1}, "CH3OH": {"spin": "singlet", "reacting_bonds": ["H–O 0.96 Å, order 0.98"], "dipole_D": 1.78, "symmetry_number": 1}, "Ga(CH3O)2(CH3)": {"spin": "singlet", "reacting_bonds": ["Ga–O 1.78 Å, order 1.09"], "charges_e": ["Ga +0.62"], "dipole_D": 1.97, "symmetry_number": 1}, "CH4": {"spin": "singlet", "reacting_bonds": ["H–C 1.10 Å, order 1.00"], "dipole_D": 0.0, "symmetry_number": 12}}, "reaction_enthalpy_at_298_K_kJ_mol": {"ωB97M-V": -71.5, "PW6B95-D3(BJ)": -74.5, "PBE0-D3(BJ)": -68.1, "r²SCAN-D4": -77.9, "CCSD(T)": -74.0, "range": "9.8 kJ/mol, 13% of their mean size", "signs": "agree"}, "of_which_zero_point_kJ_mol": -1.0, "reaction_entropy_at_298_K_J_mol_K": -26.5, "ωB97M-V_reaction_free_energy_at_1_bar_kJ_mol": {"100 °C": -61.2, "200 °C": -57.9, "300 °C": -54.4, "400 °C": -50.8}, "paths": [{"whole_spin": "singlet", "tries": 176, "path": "The lowest found. A lower one may exist.", "stages": [{"saddle_between": "the reactants' complex and the products' complex, by descents on the potential, whose saddle is like this one", "imaginary_mode_cm-1": "1389i", "enthalpy_over_the_free_reactants_at_298_K_kJ_mol": {"ωB97M-V": 49.2, "PW6B95-D3(BJ)": 51.0, "PBE0-D3(BJ)": 42.0, "r²SCAN-D4": 30.5, "CCSD(T)": 49.5, "range": "20.5 kJ/mol, 46% of their mean size", "signs": "agree"}, "of_which_zero_point_kJ_mol": -5.6, "entropy_at_298_K_J_mol_K": -169.0, "parting": ["Ga–C 2.21 Å, order 0.56", "H–O 1.24 Å, order 0.41"], "forming": ["Ga–O 1.97 Å, order 0.56", "H–C 1.42 Å, order 0.45"], "other_bonds_between_the_two": ["Ga–H 1.86 Å, order 0.13"], "charge_on_the_first_reactants_atoms_e": 0.05, "structure_Å": "Ga 0.00 0.00 0.00; C 1.83 0.15 1.22; H 1.36 1.05 1.67; H 1.83 -0.65 1.98; H 2.87 0.46 1.04; C -1.36 -1.17 0.75; H -0.94 -2.16 0.96; H -1.76 -0.75 1.69; H -2.20 -1.28 0.04; C 0.52 2.60 -1.00; H 0.74 2.59 -2.08; H 1.48 2.50 -0.46; H 0.12 3.61 -0.75; O -0.42 1.63 -0.64; C 1.84 -0.29 -2.34; H 2.42 0.62 -2.14; H 2.48 -1.01 -2.87; H 1.00 -0.02 -3.01; O 1.36 -0.87 -1.14; H 1.81 -0.42 -0.08"}], "lowest_complexes_found": [{"what": "the reactants' complex", "enthalpy_over_the_free_reactants_at_298_K_kJ_mol": {"ωB97M-V": -60.6, "PW6B95-D3(BJ)": -54.8, "PBE0-D3(BJ)": -57.7, "r²SCAN-D4": -62.8, "range": "8.0 kJ/mol, 14% of their mean size", "signs": "agree"}, "entropy_at_298_K_J_mol_K": -157.4, "parting": ["Ga–C 1.97 Å, order 1.05", "H–O 0.98 Å, order 0.89"], "forming": ["Ga–O 2.16 Å, order 0.33", "H–C 3.49 Å, order 0.00"], "charge_on_the_first_reactants_atoms_e": -0.16}]}], "rates": {"°C": [100, 200, 300, 400], "log10_rate_constant_cm3_per_molecule_and_s": {"ωB97M-V": [-21.5, -20.1, -19.1, -18.4], "PW6B95-D3(BJ)": [-21.8, -20.3, -19.3, -18.5], "PBE0-D3(BJ)": [-20.5, -19.3, -18.5, -17.8], "r²SCAN-D4": [-19.0, -18.1, -17.4, -16.9], "CCSD(T)": [-21.6, -20.2, -19.2, -18.4], "range": [2.8, 2.2, 1.9, 1.6]}, "ωB97M-V_log10_chance_per_collision": [-12.2, -10.8, -9.9, -9.2], "ωB97M-V_limited_at_300_°C_by": "a saddle", "ωB97M-V_tunnelling_factor_at_the_highest_saddle": [4.2, 2.3, 1.7, 1.5]}, "run_times": ["search over shapes, conformers and spins, with the learned potential OrbMol-v2, 4 runs (5 to 15 atoms): 9 to 45 s each on 4 vCPUs (AMD EPYC, Intel Xeon).", "ωB97X-D3(BJ) relaxations and vibrations, and single points in four functionals, in PySCF, 2 runs (14 to 15 atoms): 282 to 314 s each on 8 vCPUs (AMD EPYC).", "ωB97X-D3(BJ) relaxations and vibrations, and single points in four functionals, in PySCF, 2 runs (5 to 6 atoms): 15 to 31 s each on 4 vCPUs (AMD EPYC).", "search for a reaction's path, with the learned potential OrbMol-v2, 2 runs (20 atoms): 566 to 642 s each on 16 vCPUs (AMD EPYC).", "ωB97X-D3(BJ) saddle search and vibrations, and single points in four functionals, in PySCF (20 atoms): 1,565 s on 8 vCPUs (AMD EPYC).", "ωB97X-D3(BJ) relaxation of a complex, its vibrations, and single points in four functionals, in PySCF (20 atoms): 1,679 s on 8 vCPUs (AMD EPYC).", "CCSD(T) in a triple-zeta basis, and MP2 in that and a quadruple-zeta one, in PySCF (20 atoms): 6,782 s on 32 vCPUs (AMD EPYC).", "CCSD(T) in a triple-zeta basis, and MP2 in that and a quadruple-zeta one, in PySCF, 2 runs (14 to 15 atoms): 590 to 2,042 s each on 16 vCPUs (AMD EPYC).", "CCSD(T) in a triple-zeta basis, and MP2 in that and a quadruple-zeta one, in PySCF, 2 runs (5 to 6 atoms): 7 to 21 s each on 4 vCPUs (AMD EPYC)."]}